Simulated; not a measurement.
{"formula": "Mg2B25", "space_group": "P-4n2", "property": "Bader charges", "method": {"name": "r²SCAN, with Bader's analysis of the density", "program": "our DFT code", "known_error": "In our tests on over 100 crystals, our DFT code's and VASP's mean charges of an element differed by 0.01 e in the median, and by about 0.3 e at most, in perchlorates, where our DFT code's match a calculation with all the electrons."}, "notes": ["Sites are numbered by element in the order of the structure's list, and are given only where an element's atoms differ by 0.05 e or more.", "A Bader charge is not an oxidation state: in a salt it's usually smaller, and in an alloy it also counts how the atoms share the space.", "Our own script averages the atoms' charges, and gives any maximum of the density on a bond between two like atoms of a non-metal or metalloid to those atoms.", "Electrons between the atoms, as in an electride, count as an atom's unless the density has a maximum there.", "The remaining notes are on the crystal's structure and ground state.", "r²SCAN can give a metal moments that are too large, or that the real one lacks, and can choose the wrong order."], "structure": {"cell": {"a": 9.063, "c": 5.051}, "sites": [["Mg", "2a", 0, 0, 0], ["Mg", "2c", 0, 0.5, 0.25], ["B", "2b", 0, 0, 0.5], ["B", "8i", 0.0773, 0.2407, 0.9149], ["B", "8i", 0.0807, 0.3264, 0.5983], ["B", "8i", 0.0921, 0.7694, 0.0879], ["B", "8i", 0.0997, 0.6921, 0.4154], ["B", "8i", 0.1211, 0.1343, 0.619], ["B", "8i", 0.2371, 0.2527, 0.4156]], "relaxed_in": "r²SCAN", "starting_structure": "a guess, made by putting other elements into another crystal's structure, and relaxing or resizing it with learned potentials"}, "values": {"mean_charges_e": {"Mg": 1.68, "B": -0.13}, "charges_of_unlike_sites_e": {"B1": -0.32, "B2": -0.14, "B3": -0.13, "B4": -0.19, "B5": -0.31, "B6": -0.03, "B7": 0.03}, "mean_basin_volumes_Å3": {"Mg": 4.7, "B": 7.9}}, "ground_state": {"method": "r²SCAN", "program": "our DFT code", "energy_above_hull_meV_per_atom": 0, "magnetic_order": "ferromagnetic"}, "run_times": {"this_property": ["Our DFT code, r²SCAN single point with Bader charges (54 atoms, 250 k-points, spin-polarised): 2.7 min on 16 vCPUs (AMD EPYC)."]}}